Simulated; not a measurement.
{"reaction": "MoHCp(CO)3 + AlH3 → MoH2(CO)3 + AlH2Cp", "what": "Exchange of ligands in the gas: Cp on Mo changes places with H on the Al of AlH3.", "abbreviations": {"Cp": "cyclopentadienyl, C5H5"}, "about": "One reaction of two uncharged molecules in the gas. The first is a precursor for atomic layer or chemical vapour deposition, a fragment of one or the product of its earlier exchanges, and the other a co-reactant, etchant, by-product or radical that it may meet. Such reactions run where doses overlap, and are only analogues of those on a surface. The reaction was listed by rule, so the same pair may react faster in another way, and its molecules may never have been made. Each is taken as a monomer, though some, such as BH3 and many of Al's, dimerise. Formulas show which atoms are joined, and no multiple bonds.", "method": {"program": "PySCF 2.15.1, in Gaussian basis sets with density fitting. Elements beyond Kr have scalar-relativistic core potentials, and lighter ones no relativity.", "search": "The learned potential OrbMol-v2 searched each molecule's shapes, conformers and spins. It sought the path from random guesses with the bonds half made, and by drawing the free molecules together, and followed each saddle down on both sides. Isomers of one complex are taken to interconvert freely.", "structures": "The lowest few forms of each molecule and the lowest path's saddles were relaxed in ωB97X-D3(BJ), in def2-TZVP with def2-SVP on C and H. So were that path's intermediates, and the reactants' complex and the deepest one where the potential binds them by over 34 kJ/mol, in one whole spin. That functional also gave the harmonic vibrations (by finite differences), the dipoles, the Mayer bond orders and the Hirshfeld charges, whose free atoms are spherical, spin-restricted Hartree–Fock ones.", "energies": "Single points on those structures in def2-TZVPD, with no counterpoise correction. ωB97M-V is the main method, and each molecule has the spin that is lowest in it. Open shells are unrestricted, and so is a singlet saddle, pair's complex or molecule with a partly filled d shell, where ωB97X-D3(BJ) finds that lower. Those states were tested for stability only in that functional, from which the others start. The d⁰ molecules of Cr, Ru and Os were tested too, unless a doubt says otherwise, but are taken as open shells only where all four functionals prefer that by 8 kJ/mol or more, since exact exchange favours it. Other singlet molecules are restricted and untested. r²SCAN has no exact exchange, and usually puts barriers too low. Spin–orbit coupling is left out, but for the levels of free O, OH and halogen atoms, which are from separate first-order PBE0 runs in our DFT code.", "thermal_terms": "Ideal gases at 1 bar, of rigid rotors with unscaled harmonic vibrations, each in one conformer. The entropy of modes under about 100 cm⁻¹ is damped by Grimme's formula. All the methods share these terms.", "rates": "Transition-state theory from the free reactants over each saddle, with Eckart's tunnelling. That is in series with their meeting, as hard spheres 5 Å across, and with the products' parting, by detailed balance with such a meeting (or for a single product, with its falling apart at kT/h). They're forward rates, in the limit of high pressure, with any complex in a steady state. An error of 10 kJ/mol changes one eightfold at 300 °C. The shared entropies' error can be tenfold too, and isn't in the spread."}, "known_errors": ["Against measurements on small molecules, ωB97M-V missed three of our five marks. Its reaction enthalpies are off by 7 kJ/mol on average (8%) in 27 cases with no transition metal, which passed, and by 20 (24%) in 14 with one, which missed. Its 16 rates of abstraction are off threefold on average, which passed. Its 12 other rates are off twentyfold, and their changes between like cases by 106%, which missed. The worst are its only two of transition metals: Ti(NMe2)4 with NH3 is ten million times too slow, for no known reason, and Fe(CO)4 with H2, which changes spin, 20,000 times too fast. Its 20 activation energies are off by 7 kJ/mol (42%), which missed. In that order CCSD(T), which lacks that Ti case, is off by 6%, 16%, elevenfold, eightfold and 21%. Four more cases have no calculated rate. Nearly all the rates are of silanes and germanes, and none is of Mo, W, Ru, Rh or Ir, nor of an exchange between centres, a silylation, an addition to an oxo or a transfer of O.", "In 47 random cases with a rate, most of them small, a separate search from other random starts gave one over ten times higher in 1 (2%), by 300,000 times, and over ten times lower in 2.", "DFT refines only the potential's lowest saddle for a stage, unless that fails. "], "molecules": {"MoHCp(CO)3": {"spin": "singlet", "reacting_bonds": ["Mo–C 2.31 Å, order 0.43; summed over that group's 5 donor atoms, 1.96"], "charges_e": ["Mo +0.30"], "dipole_D": 3.69, "symmetry_number": 1}, "AlH3": {"spin": "singlet", "reacting_bonds": ["Al–H 1.59 Å, order 0.95"], "charges_e": ["Al +0.49"], "dipole_D": 0.0, "symmetry_number": 6}, "MoH2(CO)3": {"spin": "singlet", "reacting_bonds": ["Mo–H 1.68 Å, order 0.84"], "charges_e": ["Mo +0.38"], "dipole_D": 3.67, "symmetry_number": 2}, "AlH2Cp": {"spin": "singlet", "reacting_bonds": ["Al–C 2.23 Å, order 0.35; summed over that group's 5 donor atoms, 1.88"], "charges_e": ["Al +0.40"], "dipole_D": 1.88, "symmetry_number": 1}}, "reaction_enthalpy_at_298_K_kJ_mol": {"ωB97M-V": 248.2, "PW6B95-D3(BJ)": 233.3, "PBE0-D3(BJ)": 233.9, "r²SCAN-D4": 228.5, "range": "19.7 kJ/mol, 8% of their mean size", "signs": "agree"}, "of_which_zero_point_kJ_mol": 0.9, "reaction_entropy_at_298_K_J_mol_K": 50.8, "ωB97M-V_reaction_free_energy_at_1_bar_kJ_mol": {"100 °C": 229.2, "200 °C": 224.1, "300 °C": 219.0, "400 °C": 213.9}, "paths": [{"whole_spin": "singlet", "tries": 64, "path": "The lowest found. A lower one may exist.", "stages": [{"saddle_between": "the reactants' complex and an intermediate with both the old and the new bonds, by descents on the potential, whose saddle is like this one", "imaginary_mode_cm-1": "250i", "enthalpy_over_the_free_reactants_at_298_K_kJ_mol": {"ωB97M-V": 79.7, "PW6B95-D3(BJ)": 61.1, "PBE0-D3(BJ)": 60.9, "r²SCAN-D4": 58.6, "range": "21.1 kJ/mol, 32% of their mean size", "signs": "agree"}, "of_which_zero_point_kJ_mol": 6.5, "entropy_at_298_K_J_mol_K": -151.8, "parting": ["Mo–C 2.42 Å, order 0.28; summed over that group's 5 donor atoms, 1.28", "Al–H 1.61 Å, order 0.73"], "forming": ["Mo–H 2.30 Å, order 0.20", "Al–C 2.36 Å, order 0.30; summed over that group's 5 donor atoms, 0.41"], "other_bonds_between_the_two": ["Mo–Al 3.04 Å, order 0.19"], "charge_on_the_first_reactants_atoms_e": 0.19, "structure_Å": "Mo 0.00 0.00 0.00; C 0.47 -0.37 2.37; H 0.71 -1.38 2.70; C 1.43 0.71 2.20; H 2.46 0.65 2.55; C 0.70 1.89 1.93; H 1.12 2.88 1.73; C -0.68 1.56 1.88; H -1.50 2.26 1.69; C -0.82 0.19 2.27; H -1.76 -0.33 2.43; C 1.00 -1.41 -0.94; O 1.56 -2.24 -1.50; C -1.19 0.69 -1.38; O -1.91 1.09 -2.19; C -1.33 -1.42 0.04; O -2.11 -2.27 0.04; H 0.44 0.26 -1.62; Al 2.81 1.12 0.32; H 3.61 -0.22 0.11; H 3.52 2.38 0.97; H 1.60 1.51 -0.67"}, {"no_barrier": "On the potential the free products can fall together into an intermediate with both the old and the new bonds with no barrier. ωB97X-D3(BJ) single points at 23 places on that approach, from +13 to -242 kJ/mol over those molecules in their lowest spins, show none over 4 kJ/mol, though one between two of them wouldn't show, and that functional and basis tend to bind more than ωB97M-V does."}], "lowest_complexes_found": [{"what": "the reactants' complex", "enthalpy_over_the_free_reactants_at_298_K_kJ_mol": {"ωB97M-V": -47.9, "PW6B95-D3(BJ)": -51.0, "PBE0-D3(BJ)": -47.9, "r²SCAN-D4": -44.3, "range": "6.7 kJ/mol, 14% of their mean size", "signs": "agree"}, "entropy_at_298_K_J_mol_K": -140.1, "parting": ["Mo–C 2.29 Å, order 0.49; summed over that group's 5 donor atoms, 2.18", "Al–H 1.60 Å, order 0.94"], "forming": ["Mo–H 3.54 Å, order 0.00", "Al–C 3.28 Å, order 0.00"], "other_bonds_between_the_two": ["Mo–Al 3.25 Å, order 0.21", "H–Al 1.87 Å, order 0.23"], "charge_on_the_first_reactants_atoms_e": 0.3}, {"what": "an intermediate with both the old and the new bonds", "enthalpy_over_the_free_reactants_at_298_K_kJ_mol": {"ωB97M-V": -5.9, "PW6B95-D3(BJ)": -15.2, "PBE0-D3(BJ)": -22.8, "r²SCAN-D4": -23.9, "range": "18.0 kJ/mol, 106% of their mean size", "signs": "agree"}, "entropy_at_298_K_J_mol_K": -147.5, "parting": ["Mo–C 2.64 Å, order 0.26; summed over that group's 5 donor atoms, 0.49", "Al–H 1.71 Å, order 0.54"], "forming": ["Mo–H 1.88 Å, order 0.41", "Al–C 2.04 Å, order 0.69; summed over that group's 5 donor atoms, 1.02"], "other_bonds_between_the_two": ["Mo–Al 2.57 Å, order 0.51", "Mo–H 1.89 Å, order 0.40"], "charge_on_the_first_reactants_atoms_e": 0.01}]}], "rates": {"°C": [100, 200, 300, 400], "log10_rate_constant_cm3_per_molecule_and_s": {"ωB97M-V": [-41.6, -34.2, -29.4, -26.0], "PW6B95-D3(BJ)": [-39.6, -32.6, -28.1, -24.9], "PBE0-D3(BJ)": [-39.6, -32.7, -28.1, -24.9], "r²SCAN-D4": [-38.9, -32.1, -27.6, -24.5], "range": [2.7, 2.1, 1.8, 1.5]}, "ωB97M-V_log10_chance_per_collision": [-32.3, -24.9, -20.1, -16.8], "ωB97M-V_limited_at_300_°C_by": "the products' parting, so this is only a ceiling, and the need to line up can make the real rate far lower", "ωB97M-V_tunnelling_factor_at_the_highest_saddle": [1.0, 1.0, 1.0, 1.0]}, "doubts": ["Some of these results are doubtful; see the notes after them."], "notes_on_the_results": {"doubts": ["In ωB97X-D3(BJ) MoH2(CO)3 has a singlet form at least 47 kJ/mol lower, in which a new H–H bond has formed, so it may not last."]}, "run_times": ["search over shapes, conformers and spins, with the learned potential OrbMol-v2, 4 runs (4 to 18 atoms): 13 to 160 s each on 4 vCPUs (AMD EPYC, Intel Xeon).", "ωB97X-D3(BJ) relaxations and vibrations, and single points in four functionals, in PySCF (18 atoms): 3,299 s on 8 vCPUs (AMD EPYC).", "ωB97X-D3(BJ) relaxations and vibrations, and single points in four functionals, in PySCF, 2 runs (4 to 13 atoms): 15 to 369 s each on 4 vCPUs (AMD EPYC, Intel Xeon).", "ωB97X-D3(BJ) relaxations and vibrations, and single points in four functionals, in PySCF (9 atoms): 1,784 s on 16 vCPUs (AMD EPYC).", "search for a reaction's path, with the learned potential OrbMol-v2 (22 atoms): 678 s on 16 vCPUs (AMD EPYC).", "ωB97X-D3(BJ) saddle search and vibrations, and single points in four functionals, in PySCF (22 atoms): 2,548 s on 16 vCPUs (AMD EPYC).", "ωB97X-D3(BJ) single points along a path, in PySCF (22 atoms): 1,595 s on 16 vCPUs (AMD EPYC).", "ωB97X-D3(BJ) relaxation of a complex, its vibrations, and single points in four functionals, in PySCF, 2 runs (22 atoms): 3,158 to 3,683 s each on 16 vCPUs (AMD EPYC, Intel Xeon)."]}